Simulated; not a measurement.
{"formula": "Ba3Pd3Ge", "space_group": "Cmcm", "property": "orbital make-up of the electronic states", "method": {"name": "r²SCAN, with Löwdin's projections of the states", "program": "our DFT code", "known_error": "In our tests on 61 crystals, our DFT code and VASP agreed within 0.05 eV on a centre and 1 point on a share nine times in ten, but another choice of orbitals often changes a share by 10 to 60% of itself, and typically moves a centre by 0.1 eV, or by 0.3 for an early metal's d and 0.7 for a metal's p."}, "notes": ["Our DFT code projects the states on free atoms' orbitals, made orthogonal by Löwdin's method, and our own script averages over energy, so counts and shares are approximate.", "A shell's centre is the mean energy of the middle 80% of its filled states, over all its element's atoms, and its marks are the means around their 10% and 90% points. Its count includes its share of the bonds, so a formally empty shell has one too.", "Energies are from the Fermi level, and states are counted down to −12 eV, or −17 for Ba 5p, Ge 4s and Ge 4p. A shell may have gaps between its marks, so its centre is a mean and needn't be a level. Weight in a distant band can pull a mark far out, and the centre too.", "Densities of states are of both spins, and are converged to about 5%, except beside narrow peaks and in dips. Those at the Fermi level are averaged over about 0.1 eV, so beside a steep edge they take in its tail.", "The rest of the states lies in shells that aren't named, such as most elements' outer s, or in no orbital, as between the atoms. Most metals' empty p shells aren't projected on, so their neighbours' counts and shares take in part of that weight.", "The empty d shell of Ba is projected on for the shares, and not for the counts.", "The d shell of Ba is wide enough to take in part of the neighbours' states, so its weight at the Fermi level can be too high.", "These states are calculated without spin–orbit coupling, which would split Ba 5p."], "values": {"filled_shells": {"Ba 5p": {"electrons_per_atom": 6.0, "centre_eV": -13.95, "lower_mark_eV": -14.4, "upper_mark_eV": -13.6}, "Pd 4d": {"electrons_per_atom": 9.5, "centre_eV": -2.79, "lower_mark_eV": -3.8, "upper_mark_eV": -1.8}, "Ge 4s": {"electrons_per_atom": 1.7, "centre_eV": -8.26, "lower_mark_eV": -8.9, "upper_mark_eV": -3.0}, "Ge 4p": {"electrons_per_atom": 3.4, "centre_eV": -2.28, "lower_mark_eV": -4.4, "upper_mark_eV": -0.3}}, "states_at_the_fermi_level_per_eV_per_atom": 0.68, "mean_states_per_eV_per_atom_in_ranges_from_the_fermi_level": {"−1.5 to 0 eV": 0.48, "−0.3 to 0 eV": 0.66, "0 to 0.3 eV": 0.54, "0 to 1.5 eV": 0.63}, "shares_at_the_fermi_level_percent": {"Ba 5d": 43, "Ge 4p": 20, "Pd 4d": 19, "Ge 4s": 1, "the rest": 17}, "states_at_the_fermi_level_per_eV_per_atom_of_its_element": {"Ba 5d": 0.67, "Pd 4d": 0.29, "Ge 4s": 0.057, "Ge 4p": 0.96}}, "structure": {"cell": {"a": 4.422, "b": 11.634, "c": 14.997}, "sites": [["Ba", "4c", 0, 0.0085, 0.25], ["Ba", "8f", 0, 0.2731, 0.6028], ["Pd", "4c", 0, 0.3174, 0.25], ["Pd", "8f", 0, 0.4409, 0.0816], ["Ge", "4a", 0, 0, 0]], "relaxed_in": "r²SCAN", "starting_structure": "a guess, made by putting other elements into a known structure and scaling its cell"}, "ground_state": {"method": "r²SCAN", "program": "our DFT code", "energy_above_hull_meV_per_atom": 89, "magnetic_order": "none"}, "notes_on_the_results": {"notes": ["Within 1.5 eV of the Fermi level the density of states, per eV and atom and averaged over about 0.1 eV, is highest (0.97) at the upper end of that range. Within 1.5 eV of the Fermi level it is lowest (0.25) at −1.40 eV."]}, "run_times": {"this_property": ["Our DFT code, r²SCAN single point with density of states, 2 runs (14 atoms, 243 k-points, 1,280-point k-mesh for the density of states): 95 s to 3.3 min each on 16 vCPUs (Intel Xeon).", "Of these, the runs added for the analysis of the shells (methods run: r²SCAN) used 25 vCPU-minutes.", "Of these, the runs added for the analysis of the Fermi level (methods run: r²SCAN) used 53 vCPU-minutes.", "A calculation may also rest on runs that weren't added for it."]}}